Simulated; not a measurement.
{"property": "segregation of a dopant, solute or vacancy to a planar fault", "host": "InAs", "host_structure": "zinc-blende", "fault": "antiphase boundary on (1 1 0)", "guest": "interstitial H, at a charge of +1", "series": ["Interstitials at the antiphase boundary on (1 1 0) in zinc-blende InAs"], "definition": "A segregation energy is that of the cell with the guest at a site, less that with it at the reference, 8.6 Å from the fault's middle. A negative one means that the fault binds the guest. The two elements change places across the boundary, so that as built like atoms bond, as many of each. As the clean fault relaxed, its two sides moved 0.6 Å sideways from the ideal structure's. The cell has a uniform background of opposite charge, and no free carriers. The record is for this charge alone, which needn't be the stable one.", "method": "r²SCAN, with plane waves and PAW, in a fixed periodic cell of 128 sites, in which the faults lie 17 Å apart and the guest 10.6 Å from its images. The learned potential PET-MAD, which knows no charge, relaxed 29 starts, in the empty spheres and bonds near the fault and far from it. r²SCAN relaxed every atom from 16 starts, among them the potential's lowest forms, shaken and without symmetry. The plane waves faded out smoothly about a cutoff of 510 eV, with Gaussian smearing of 0.01 eV, and energies are taken to zero width. The k-mesh was 2×2×1, shifted off Γ. The DFT code's search for lower electronic states ran on each final structure, and included magnetic ones. HSE06 and PBEsol repeated the main sites as single points on r²SCAN's structures, at 480 and 480 eV. The structures were scaled by 0.996 for PBEsol, which brings the pure host to that functional's own volume. There is no spin–orbit coupling, and no vibration or temperature. Neighbours are listed out to 3.23 Å, or to 1.22 times the nearest one's distance if that is more.", "known_errors": "No segregation energy has been checked against a measurement. Wider or longer cells moved ten guests' energies by 0.003 eV (3%) on average, and at most by 0.019. A search with about three times the starts, and harder shakes, changed one of 32 cases drawn at random by over 0.01 eV: an interstitial H, by 0.08. None of those guests had a lone pair.", "segregation_energy_on_the_lowest_site_found_in_the_fault's_own_layers_eV": {"r2SCAN": -0.559, "HSE06": -0.545, "PBEsol": -0.445}, "agreement": "The methods agree on the sign. They span 0.114, or 22% of their mean size.", "sites": [{"height_ang": 0.0, "segregation_energy_eV": {"r2SCAN": -0.559, "HSE06": -0.545, "PBEsol": -0.445}, "r2SCAN": {"neighbours_ang": "2 In at 1.844", "bader_charge_e": -0.44, "gap_on_a_mesh_that_misses_the_band_edges_eV": 1.08}}, {"height_ang": 0.0, "segregation_energy_eV": {"r2SCAN": 0.538}, "r2SCAN": {"neighbours_ang": "2 As at 1.715", "bader_charge_e": -0.15, "moment_muB": 0.02, "gap_on_a_mesh_that_misses_the_band_edges_eV": 0.0}}, {"height_ang": -1.15, "segregation_energy_eV": {"r2SCAN": -0.064}, "r2SCAN": {"neighbours_ang": "1 As at 1.536, 1 In at 2.118, 1 As at 3.091", "bader_charge_e": -0.31, "gap_on_a_mesh_that_misses_the_band_edges_eV": 1.01}}, {"height_ang": -1.77, "segregation_energy_eV": {"r2SCAN": -0.062}, "r2SCAN": {"neighbours_ang": "1 As at 1.551, 1 In at 2.171, 1 As at 3.031", "bader_charge_e": -0.3, "gap_on_a_mesh_that_misses_the_band_edges_eV": 0.99}}, {"height_ang": -2.57, "segregation_energy_eV": {"r2SCAN": -0.036}, "r2SCAN": {"neighbours_ang": "1 As at 1.531, 1 In at 2.102, 1 In at 3.131", "bader_charge_e": -0.32, "gap_on_a_mesh_that_misses_the_band_edges_eV": 1.02}}, {"height_ang": -3.35, "segregation_energy_eV": {"r2SCAN": 0.001}, "r2SCAN": {"neighbours_ang": "1 As at 1.532, 1 In at 2.114", "bader_charge_e": -0.32, "gap_on_a_mesh_that_misses_the_band_edges_eV": 1.02}}, {"height_ang": -4.41, "segregation_energy_eV": {"r2SCAN": -0.008}, "r2SCAN": {"neighbours_ang": "1 As at 1.534, 1 In at 2.138", "bader_charge_e": -0.31, "gap_on_a_mesh_that_misses_the_band_edges_eV": 0.99}}, {"height_ang": -4.46, "segregation_energy_eV": {"r2SCAN": 0.012}, "r2SCAN": {"neighbours_ang": "1 As at 1.543, 1 In at 2.089", "bader_charge_e": -0.31, "gap_on_a_mesh_that_misses_the_band_edges_eV": 1.16}}, {"height_ang": -5.37, "segregation_energy_eV": {"r2SCAN": 0.005}, "r2SCAN": {"neighbours_ang": "1 As at 1.530, 1 In at 2.110", "bader_charge_e": -0.32, "gap_on_a_mesh_that_misses_the_band_edges_eV": 1.14}}, {"height_ang": -7.61, "segregation_energy_eV": {"r2SCAN": 0.009}, "r2SCAN": {"neighbours_ang": "1 As at 1.531, 1 In at 2.110", "bader_charge_e": -0.32, "gap_on_a_mesh_that_misses_the_band_edges_eV": 1.18}}, {"height_ang": -8.62, "role": "the reference", "stands_at_eV": 0.0, "r2SCAN": {"neighbours_ang": "1 As at 1.534, 1 In at 2.116", "bader_charge_e": -0.32, "gap_on_a_mesh_that_misses_the_band_edges_eV": 1.19}}], "clean_fault_r2SCAN": {"energy_mJ_per_m2": 436, "expansion_along_the_normal_ang": 0.04, "volume_for_each_site_ang3": 28.57}, "perfect_crystal_r2SCAN": {"space_group": "F-43m (216)", "unstrained_cell_to_which_the_indices_refer": {"a_ang": 6.109, "b_ang": 6.109, "c_ang": 6.109, "alpha": 90.0, "beta": 90.0, "gamma": 90.0}, "bulk_modulus_at_fixed_shape_and_sites_GPa": 57, "unstrained_gap_eV": 0.09}, "structures_r2SCAN": {"about": "The atoms are those nearest the guest, in Å from it, with z along the fault's normal.", "cell_ang": [[8.64, -6.109, 0.0], [8.64, 6.109, 0.0], [0.0, 0.0, 34.639]], "at_a_height_of_0.0_ang": ["H 0.000 0.000 0.000", "In 0.000 1.195 -1.404", "In 0.000 -1.197 1.403", "As 0.000 0.491 3.377", "As 0.000 -0.492 -3.380", "As 2.232 2.548 -1.107", "As -2.233 -2.549 1.104", "As 2.233 -2.549 1.104", "As -2.233 2.548 -1.106", "As 2.152 3.621 1.100", "As -2.152 3.621 1.100", "As 2.152 -3.623 -1.103", "As -2.152 -3.623 -1.103", "In -2.189 1.977 3.239", "In 2.190 1.978 3.239", "In -2.190 -1.979 -3.242", "In 2.189 -1.979 -3.242", "In -4.342 -0.887 1.057", "In 4.342 -0.887 1.057", "In 4.342 0.886 -1.060", "In -4.342 0.886 -1.060"], "at_the_reference": ["H 0.000 0.000 0.000", "As 0.003 0.746 1.340", "In 0.003 -1.355 -1.625", "In -2.259 2.145 1.119", "In 2.264 2.145 1.119", "In 0.003 -1.091 3.278", "As 0.003 0.533 -3.416", "As -2.215 -2.600 -1.100", "As 2.221 -2.600 -1.100", "As -2.161 3.568 -1.098", "As 2.166 3.568 -1.099", "In -2.186 2.037 -3.254", "In 2.192 2.037 -3.254", "As -4.321 0.508 1.008", "As 4.327 0.508 1.008", "In -4.329 -0.988 -1.180", "In 4.335 -0.988 -1.180", "As -2.177 -2.558 3.256", "As 2.182 -2.558 3.255", "In -2.137 -4.094 1.103", "In 2.143 -4.094 1.103"]}, "run_times": ["r²SCAN relaxation of the perfect crystal, in the DFT code (2 atoms): 10 s on 8 vCPUs (AMD EPYC).", "a search of a boundary's structures on the learned potential PET-MAD (32 atoms): 30 s on 16 vCPUs (AMD EPYC).", "r²SCAN relaxation of a fault, with single points of it and of the perfect crystal, in the DFT code (32 atoms): 606 s on 16 vCPUs (AMD EPYC 9755).", "a search of a guest's sites and forms on the learned potential PET-MAD (128 atoms): 137 s on 16 vCPUs (Intel Xeon).", "r²SCAN runs of the wide cell without a guest, in the DFT code, 2 runs (128 atoms): 43 to 507 s each on 16 vCPUs (Intel Xeon).", "r²SCAN relaxation and single point of a guest at one site, in the DFT code, 16 runs (129 atoms): 422 to 4,254 s each on 16 vCPUs (AMD EPYC, Intel Xeon).", "HSE06 single points on r²SCAN's structures, in the DFT code (129 atoms): 1,875 s on 32 vCPUs (Intel Xeon).", "PBEsol search for the perfect crystal's volume, in the DFT code (2 atoms): 4 s on 8 vCPUs (AMD EPYC).", "PBEsol single points on r²SCAN's structures, in the DFT code, 2 runs (129 atoms): 186 to 462 s each on 16 vCPUs (AMD EPYC 9755, AMD EPYC 9R45)."]}